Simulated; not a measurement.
{"material": "R-3m TlBiS₂(01-12) on P6₃mc ZnS(10-10) [4H polytype]", "family": "junctions of semiconductors and insulators", "design": {"substrate": "ZnS P6_3mc", "film": "TlBiS2", "fit": 1}, "method": "One abrupt interface between two stoichiometric slabs in vacuum, at 0 K, with the film strained to the substrate. Indices are on the axes of each space group's standard setting. Each crystal was relaxed beforehand in r²SCAN+rVV10 in VASP. The learned potential PET-MAD ranked its faces and endings, and with D3 chose the arrangement, and but for magnetic metals and some other magnets set the film's thinning and inner displacements and each slab's far face, which DFT holds as they are. r²SCAN+rVV10 in our DFT code (PAW, 480 eV, dipole correction) relaxed up to 6 Å on each side of the interface, and the same atoms of each slab alone, for up to three pairs of endings. The values are those of the pair with the highest work of separation less the cost of its two cuts, which is the potential's less what the bare slabs gain in DFT. Band edges are those of the unstrained bulk crystals in HSE06, plus any spin–orbit shift, lined up by the atoms' potentials in each slab's middle, and followed to the interface along any field there. The spin–orbit shifts of TlBiS₂ are HSE06's own, on that build. They're how far the whole zone's edges move, against the mean potential, when the coupling is turned on. The spin–orbit shifts of ZnS are from r²SCAN in VASP.", "check_against_measurements": {"summary": "The valence offsets were compared with published measurements on 103 pairs, whatever face was measured, and the conduction offsets on 40, many of them derived from measured gaps. They were 0.91 and 0.93 eV off (root mean square). Half of the valence offsets were within 0.38 eV, but 19 missed by over 1 eV, and the worst by 3.9 eV. Sorted afterwards, those with a face that is said to be made neutral by a partly filled plane, or with a warning of a field, did no better than predicting no change, and those with a gap of over 6 eV were about 1.2 eV off. The work and the dipole are unchecked. About a fifth of the library was added after this comparison: most of its magnets, ordered alloys and semimetals, every crystal of over 24 atoms, and those with Pr, Nd or a noble gas.", "properties": {"valence offset": {"bar": "missed, with a mean error in a change of 0.92 eV, against a bar of 0.35 and 1.76 for predicting no change", "least_change_taken_as_resolved": "0.95 eV"}, "conduction offset": {"bar": "missed, with a mean error in a change of 0.70 eV, against a bar of 0.35 and 1.42 for predicting no change", "least_change_taken_as_resolved": "0.95 eV"}}}, "known_limit": "Our DFT code often warns that a k-mesh, which is shifted off Γ, lacks the crystal's symmetry. For 107 bulk crystals with that warning, the HSE06 gaps were within 0.1 eV of VASP's. Its effect on the slabs is untested.", "warnings": ["Nothing tests how far the two crystals would react in time, or whether this interface could be grown. Other faces, endings or oxygen contents can give very different values."], "caution": "Some of these results are doubtful; see the notes after them.", "substrate": {"formula": "ZnS", "space_group": "P6_3mc", "lattice_lengths_A": [3.796, 3.796, 12.425], "face": "(10-10)", "cells_in_the_ending": 1, "outer_planes_before_relaxing": "ZnS, Zn₂S₂ at 1.1 Å, ZnS at 2.2 Å", "on_the_relaxed_bare_face": "each element's outermost atom lies at a depth of 0.0 Å for S and 0.7 Å for Zn", "hse06_gap_eV": 3.44, "r2scan_rvv10_gap_without_spin_orbit_coupling_eV": 2.73, "spin_orbit_coupling_included": true, "bare_ionisation_energy_eV": 6.83, "bare_electron_affinity_eV": 3.39}, "film": {"formula": "TlBiS2", "space_group": "R-3m", "lattice_lengths_A": [4.101, 4.101, 22.053], "face": "(01-12)", "cells_in_the_ending": 1, "outer_planes_before_relaxing": "S, TlBi at 1.6 Å (the cut goes through a plane of S₂, and leaves it partly filled, with S)", "on_the_relaxed_bare_face": "each element's outermost atom lies at a depth of 0.0 Å for S, 1.2 Å for Tl and 1.4 Å for Bi", "note": "The lattice lengths are the unstrained crystal's, and the bare levels the strained film's.", "hse06_gap_eV": 0.23, "r2scan_rvv10_gap_without_spin_orbit_coupling_eV": 0.58, "spin_orbit_coupling_included": true, "bare_ionisation_energy_eV": 5.28, "bare_electron_affinity_eV": 5.04}, "fit": "3 cells of TlBiS₂(01-12) on 2 of ZnS(10-10), with [01-1-1] along [1-210], in 94.3 Å² and 180 atoms; the film is strained by +1.0% and −1.7% in the plane and +0.6% along its normal", "values": {"valence_offset_eV": 1.1, "conduction_offset_eV": -2.11, "work_of_separation_J_per_m2": 0.59, "shortest_distance_across_A": 2.29, "interface_dipole_eV": -0.46, "alignment": "straddling (type I), with the lower conduction edge in TlBiS₂ and the higher valence edge in TlBiS₂"}, "standard_errors": {}, "definitions": {"valence_offset_eV": "The film's valence edge less the substrate's.", "conduction_offset_eV": "The film's conduction edge less the substrate's.", "work_of_separation_J_per_m2": "The energy to part the interface into two relaxed slabs, with the film still strained.", "shortest_distance_across_A": "The shortest distance between an atom of the substrate and one of the film.", "interface_dipole_eV": "How far joining raises the film's levels against the substrate's, from where a common vacuum level puts them."}, "search": ["the learned potential PET-MAD, with D3's dispersion, relaxed 32 placings, and has a work of separation of 0.60 J/m² for this one", "ZnS ends, before relaxing and in one cell of its face, in ZnS, Zn₂S₂ at 1.1 Å, ZnS at 2.2 Å", "TlBiS₂ ends, before relaxing and in one cell of its face, in S, TlBi at 1.6 Å (the cut goes through a plane of S₂, and leaves it partly filled, with S)", "this ZnS is the 4H polytype, with four planes of anions to a repeat"], "other_endings": [], "bonding": "shortest distance across 2.29 Å (S–Zn, the film's atom first); contacts within 1.17 times their covalent radii and 0.7 Å of both atoms' shortest: S–Zn 2.1 per nm² at 2.29–2.35 Å, Bi–S 1.1 per nm² at 2.94 Å", "structure": {"cell_A": [[7.592, 0.0, 0.0], [0.0, 12.425, 0.0], [0.0, 0.0, 57.6]], "symbols": "Zn S Zn Zn S S Zn S Zn S Zn Zn S S Zn S Zn S Zn Zn S S Zn S Zn S Zn Zn S S Zn S Zn S Zn Zn S S Zn S Zn S Zn Zn S S Zn S Zn S Zn Zn S S Zn S Zn S Zn Zn S S Zn S Zn S Zn Zn S S Zn S Zn S Zn Zn S S Zn S Zn S Zn Zn S S Zn S Zn S Zn Zn S S Zn S S Tl Bi S S Tl Bi S S Tl Bi S S Tl Bi S S Tl Bi S S Tl Bi S S Tl Bi S S Tl Bi S S Tl Bi S S Tl Bi S S Tl Bi S S Tl Bi S S Tl Bi S S Tl Bi S S Tl Bi S S Tl Bi S S Tl Bi S S Tl Bi S S Tl Bi S S Tl Bi S S Tl Bi S", "substrate_atoms": 96, "positions_from_the_learned_potential_A": [[7.59, 2.66, 7.66], [7.59, 0.62, 6.98], [1.89, 12.23, 8.04], [1.89, 6.01, 8.78], [1.9, 9.95, 8.11], [1.9, 3.84, 8.2], [3.79, 9.54, 9.25], [3.79, 7.03, 9.36], [1.9, 2.98, 10.49], [1.9, 0.69, 10.35], [7.59, 12.41, 11.5], [0.0, 6.2, 11.57], [7.59, 10.08, 11.53], [7.59, 3.87, 11.5], [1.9, 9.32, 12.61], [1.9, 6.99, 12.61], [0.0, 3.11, 13.71], [0.0, 0.78, 13.71], [1.9, 12.42, 14.8], [1.9, 6.21, 14.8], [1.9, 10.1, 14.8], [1.9, 3.89, 14.8], [3.8, 9.32, 15.9], [3.8, 6.99, 15.9], [1.9, 3.11, 16.99], [1.9, 0.78, 16.99], [0.0, 12.42, 18.09], [0.0, 6.21, 18.09], [0.0, 10.1, 18.09], [0.0, 3.89, 18.09], [1.9, 9.32, 19.18], [1.9, 6.99, 19.18], [0.0, 3.11, 20.28], [0.0, 0.78, 20.28], [1.92, 0.01, 21.4], [1.93, 6.2, 21.37], [1.84, 10.1, 21.38], [1.89, 3.88, 21.35], [3.77, 9.28, 22.36], [3.81, 6.97, 22.49], [1.86, 3.16, 23.55], [2.0, 0.77, 23.64], [0.03, 12.27, 24.16], [0.09, 6.04, 24.59], [7.46, 10.09, 24.79], [0.01, 3.77, 24.78], [1.88, 9.05, 25.15], [1.93, 6.92, 25.71], [3.8, 2.66, 7.66], [3.79, 0.62, 6.98], [5.69, 12.23, 8.04], [5.69, 6.01, 8.78], [5.69, 9.95, 8.11], [5.69, 3.84, 8.2], [7.59, 9.54, 9.25], [7.59, 7.03, 9.36], [5.69, 2.98, 10.49], [5.69, 0.69, 10.35], [3.79, 12.41, 11.5], [3.8, 6.2, 11.57], [3.8, 10.08, 11.53], [3.8, 3.87, 11.5], [5.69, 9.32, 12.61], [5.69, 6.99, 12.61], [3.8, 3.11, 13.71], [3.8, 0.78, 13.71], [5.69, 12.42, 14.8], [5.69, 6.21, 14.8], [5.69, 10.1, 14.8], [5.69, 3.89, 14.8], [7.59, 9.32, 15.9], [7.59, 6.99, 15.9], [5.69, 3.11, 16.99], [5.69, 0.78, 16.99], [3.8, 12.42, 18.09], [3.8, 6.21, 18.09], [3.8, 10.1, 18.09], [3.8, 3.89, 18.09], [5.69, 9.32, 19.18], [5.69, 6.99, 19.18], [3.8, 3.11, 20.28], [3.8, 0.78, 20.28], [5.68, 0.0, 21.36], [5.69, 6.19, 21.37], [5.69, 10.1, 21.37], [5.7, 3.87, 21.39], [7.54, 9.27, 22.49], [0.02, 6.96, 22.44], [5.72, 3.16, 23.63], [5.69, 0.79, 23.55], [3.92, 0.09, 24.93], [3.85, 6.05, 24.71], [3.72, 10.19, 24.5], [3.76, 3.77, 24.68], [5.42, 9.13, 25.63], [5.81, 6.9, 25.62], [0.81, 9.16, 50.62], [3.39, 5.02, 49.45], [7.46, 7.09, 49.18], [6.3, 5.02, 47.37], [1.94, 7.08, 47.57], [4.7, 7.1, 45.8], [0.83, 5.02, 45.77], [7.45, 7.09, 44.16], [3.15, 9.18, 43.97], [5.84, 5.03, 42.37], [2.04, 7.1, 42.37], [0.93, 5.01, 40.76], [4.22, 7.1, 40.57], [6.91, 7.1, 38.97], [3.11, 5.03, 38.97], [2.0, 7.09, 37.36], [5.29, 9.18, 37.17], [0.38, 5.03, 35.57], [4.18, 7.1, 35.57], [3.07, 5.01, 33.96], [6.36, 7.1, 33.77], [1.46, 7.14, 32.2], [5.23, 5.03, 32.18], [4.17, 7.15, 30.73], [7.34, 9.29, 30.28], [2.18, 2.92, 27.18], [5.75, 6.98, 28.51], [4.14, 5.04, 28.01], [0.81, 0.88, 50.62], [3.39, 9.16, 49.45], [7.46, 11.23, 49.18], [6.3, 9.16, 47.37], [1.94, 11.23, 47.57], [4.7, 11.24, 45.8], [0.83, 9.16, 45.77], [7.45, 11.23, 44.16], [3.15, 0.89, 43.97], [5.84, 9.17, 42.37], [2.04, 11.24, 42.37], [0.93, 9.16, 40.76], [4.22, 11.25, 40.57], [6.91, 11.24, 38.97], [3.11, 9.17, 38.97], [2.0, 11.23, 37.36], [5.29, 0.89, 37.17], [0.38, 9.17, 35.57], [4.18, 11.24, 35.57], [3.07, 9.16, 33.96], [6.36, 11.25, 33.77], [1.33, 11.28, 32.06], [5.31, 9.16, 32.17], [4.1, 11.3, 30.57], [7.29, 0.91, 30.19], [1.88, 6.94, 28.7], [6.04, 11.2, 28.86], [4.44, 9.19, 27.76], [0.81, 5.02, 50.62], [3.39, 0.88, 49.45], [7.46, 2.95, 49.18], [6.3, 0.88, 47.37], [1.94, 2.94, 47.57], [4.7, 2.95, 45.8], [0.83, 0.88, 45.77], [7.45, 2.94, 44.16], [3.15, 5.03, 43.97], [5.84, 0.89, 42.37], [2.04, 2.96, 42.37], [0.93, 0.87, 40.76], [4.22, 2.96, 40.57], [6.91, 2.96, 38.97], [3.11, 0.89, 38.97], [2.0, 2.94, 37.36], [5.29, 5.03, 37.17], [0.38, 0.89, 35.57], [4.18, 2.96, 35.57], [3.07, 0.87, 33.96], [6.36, 2.96, 33.77], [1.31, 2.9, 31.98], [5.26, 0.91, 32.18], [4.05, 2.85, 30.64], [7.27, 4.84, 30.13], [2.25, 11.33, 28.16], [5.83, 3.08, 28.8], [4.27, 0.61, 27.13]], "relaxed_positions_A": [[7.59, 2.66, 7.66], [7.59, 0.62, 6.98], [1.89, 12.23, 8.04], [1.89, 6.01, 8.78], [1.9, 9.95, 8.11], [1.9, 3.84, 8.2], [3.79, 9.54, 9.25], [3.79, 7.03, 9.36], [1.9, 2.98, 10.49], [1.9, 0.69, 10.35], [7.59, 12.41, 11.5], [0.0, 6.2, 11.57], [7.59, 10.08, 11.53], [7.59, 3.87, 11.5], [1.9, 9.32, 12.61], [1.9, 6.99, 12.61], [0.0, 3.11, 13.71], [0.0, 0.78, 13.71], [1.9, 12.42, 14.8], [1.9, 6.21, 14.8], [1.9, 10.1, 14.8], [1.9, 3.89, 14.8], [3.8, 9.32, 15.9], [3.8, 6.99, 15.9], [1.9, 3.11, 16.99], [1.9, 0.78, 16.99], [0.0, 12.42, 18.09], [0.0, 6.21, 18.09], [0.0, 10.1, 18.09], [0.0, 3.89, 18.09], [1.9, 9.32, 19.18], [1.9, 6.99, 19.18], [0.0, 3.11, 20.28], [0.0, 0.78, 20.28], [1.92, 0.01, 21.4], [1.93, 6.2, 21.37], [1.84, 10.1, 21.38], [1.89, 3.88, 21.35], [3.78, 9.28, 22.35], [3.81, 6.96, 22.49], [1.86, 3.17, 23.56], [2.0, 0.78, 23.64], [0.03, 12.28, 24.17], [0.09, 6.04, 24.61], [7.47, 10.1, 24.79], [0.02, 3.77, 24.8], [1.89, 9.07, 25.17], [1.94, 6.93, 25.71], [3.8, 2.66, 7.66], [3.79, 0.62, 6.98], [5.69, 12.23, 8.04], [5.69, 6.01, 8.78], [5.69, 9.95, 8.11], [5.69, 3.84, 8.2], [7.59, 9.54, 9.25], [7.59, 7.03, 9.36], [5.69, 2.98, 10.49], [5.69, 0.69, 10.35], [3.79, 12.41, 11.5], [3.8, 6.2, 11.57], [3.8, 10.08, 11.53], [3.8, 3.87, 11.5], [5.69, 9.32, 12.61], [5.69, 6.99, 12.61], [3.8, 3.11, 13.71], [3.8, 0.78, 13.71], [5.69, 12.42, 14.8], [5.69, 6.21, 14.8], [5.69, 10.1, 14.8], [5.69, 3.89, 14.8], [7.59, 9.32, 15.9], [7.59, 6.99, 15.9], [5.69, 3.11, 16.99], [5.69, 0.78, 16.99], [3.8, 12.42, 18.09], [3.8, 6.21, 18.09], [3.8, 10.1, 18.09], [3.8, 3.89, 18.09], [5.69, 9.32, 19.18], [5.69, 6.99, 19.18], [3.8, 3.11, 20.28], [3.8, 0.78, 20.28], [5.68, 0.01, 21.36], [5.69, 6.19, 21.37], [5.7, 10.11, 21.37], [5.7, 3.87, 21.39], [7.54, 9.26, 22.49], [0.02, 6.96, 22.45], [5.73, 3.18, 23.64], [5.69, 0.79, 23.56], [3.91, 0.09, 24.92], [3.86, 6.06, 24.72], [3.73, 10.19, 24.5], [3.77, 3.77, 24.68], [5.42, 9.12, 25.63], [5.81, 6.9, 25.63], [0.81, 9.17, 50.6], [3.4, 5.03, 49.42], [7.46, 7.09, 49.15], [6.31, 5.03, 47.34], [1.95, 7.09, 47.55], [4.7, 7.1, 45.78], [0.84, 5.03, 45.75], [7.45, 7.09, 44.14], [3.16, 9.18, 43.95], [5.84, 5.03, 42.34], [2.05, 7.11, 42.34], [0.93, 5.02, 40.74], [4.23, 7.11, 40.55], [6.91, 7.11, 38.94], [3.12, 5.04, 38.94], [2.0, 7.09, 37.34], [5.3, 9.18, 37.15], [0.39, 5.03, 35.55], [4.19, 7.11, 35.54], [3.07, 5.02, 33.94], [6.37, 7.11, 33.75], [1.42, 7.15, 32.18], [5.22, 5.03, 32.17], [4.14, 7.16, 30.73], [7.34, 9.27, 30.25], [2.23, 2.93, 27.14], [5.74, 7.0, 28.56], [4.13, 5.04, 28.01], [0.81, 0.88, 50.6], [3.4, 9.17, 49.42], [7.46, 11.24, 49.15], [6.31, 9.17, 47.34], [1.95, 11.23, 47.55], [4.7, 11.24, 45.78], [0.84, 9.17, 45.75], [7.45, 11.23, 44.14], [3.16, 0.9, 43.95], [5.84, 9.18, 42.34], [2.05, 11.25, 42.34], [0.93, 9.16, 40.74], [4.23, 11.25, 40.55], [6.91, 11.25, 38.94], [3.12, 9.18, 38.94], [2.0, 11.23, 37.34], [5.3, 0.9, 37.15], [0.39, 9.18, 35.55], [4.19, 11.25, 35.54], [3.07, 9.16, 33.94], [6.37, 11.25, 33.75], [1.31, 11.31, 32.03], [5.3, 9.18, 32.15], [4.1, 11.3, 30.56], [7.3, 0.91, 30.18], [1.86, 6.87, 28.68], [6.05, 11.2, 28.85], [4.43, 9.2, 27.76], [0.81, 5.03, 50.6], [3.4, 0.89, 49.42], [7.46, 2.95, 49.15], [6.31, 0.89, 47.34], [1.95, 2.95, 47.55], [4.7, 2.96, 45.78], [0.84, 0.89, 45.75], [7.45, 2.95, 44.14], [3.16, 5.04, 43.95], [5.84, 0.89, 42.34], [2.05, 2.96, 42.34], [0.93, 0.88, 40.74], [4.23, 2.97, 40.55], [6.91, 2.96, 38.94], [3.12, 0.89, 38.94], [2.0, 2.95, 37.34], [5.3, 5.04, 37.15], [0.39, 0.89, 35.55], [4.19, 2.96, 35.54], [3.07, 0.88, 33.94], [6.37, 2.97, 33.75], [1.3, 2.91, 31.94], [5.26, 0.92, 32.16], [4.05, 2.86, 30.64], [7.28, 4.85, 30.1], [2.24, 11.31, 28.17], [5.83, 3.08, 28.79], [4.23, 0.61, 27.13]], "largest_force_eV_per_A": 0.02}, "notes_on_the_results": {"warnings": ["TlBiS₂'s bare levels, and so the dipole, are those of its partly filled plane, and may be far from a real surface's. So may the line-up, where the crystals hardly bond.", "Spin–orbit coupling may close or invert TlBiS₂'s gap, so its edges may be out by a few tenths of an eV.", "The joined cell has rearranged, moving an atom of Tl in TlBiS₂ by 2.7 Å, and another search could end elsewhere.", "The comparison with measurements had no search of the whole zone, and took every spin–orbit shift from r²SCAN, so it doesn't test how the edges of TlBiS₂ are found here."]}, "run_times": ["structure search with the learned potential PET-MAD and D3 (180 atoms): 331 s on 16 vCPUs (Intel Xeon).", "r²SCAN+rVV10 potentials and edges of a bulk crystal in our DFT code, 2 runs (4 to 8 atoms): 7 s each on 16 vCPUs (AMD EPYC, Intel Xeon).", "HSE06 band edges of a bulk crystal in our DFT code, 2 runs (4 to 8 atoms): 9 to 20 s each on 16 vCPUs (Intel Xeon).", "r²SCAN+rVV10 relaxation of a slab in our DFT code, 3 runs (84 to 180 atoms): 67 to 555 s each on 16 vCPUs (Intel Xeon).", "r²SCAN+rVV10 single point of a slab in our DFT code, 3 runs (84 to 180 atoms): 37 to 259 s each on 16 vCPUs (AMD EPYC, Intel Xeon).", "HSE06 band edges of ZnS, at listed points and over the zone, in our DFT code (8 atoms): 13 s on 16 vCPUs (AMD EPYC).", "HSE06 band edges of TlBiS₂, at listed points and over the zone, in our DFT code (4 atoms): 13 s on 16 vCPUs (AMD EPYC).", "HSE06 band edges of TlBiS₂ over the zone, without and with spin–orbit coupling, each started from r²SCAN, in our DFT code (4 atoms): 46 s on 16 vCPUs (Intel Xeon)."]}